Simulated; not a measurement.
{"formula": "Mg2Pt2Sn", "space_group": "Immm", "property": "Bader charges", "method": {"name": "r²SCAN, with Bader's analysis of the density", "program": "our DFT code", "known_error": "In our tests on over 100 crystals, our DFT code's and VASP's mean charges of an element differed by 0.01 e in the median, and by about 0.3 e at most, in perchlorates, where our DFT code's match a calculation with all the electrons."}, "notes": ["A Bader charge is not an oxidation state: in a salt it's usually smaller, and in an alloy it also counts how the atoms share the space.", "Our own script averages the atoms' charges, and gives any maximum of the density on a bond between two like atoms of a non-metal or metalloid to those atoms.", "Electrons between the atoms, as in an electride, count as an atom's unless the density has a maximum there.", "The values leave out spin–orbit coupling."], "caution": "The crystal's structure or ground state is in some doubt; see the notes after the results.", "values": {"mean_charges_e": {"Mg": 1.62, "Pt": -1.76, "Sn": 0.28}, "mean_basin_volumes_Å3": {"Mg": 6.1, "Pt": 29.4, "Sn": 22.5}}, "structure": {"cell": {"a": 4.367, "b": 5.573, "c": 7.695}, "sites": [["Mg", "4i", 0, 0, 0.3079], ["Pt", "4g", 0, 0.2653, 0], ["Sn", "2b", 0, 0.5, 0.5]], "relaxed_in": "r²SCAN", "starting_structure": "a guess, made by putting other elements into a known structure and scaling its cell"}, "ground_state": {"method": "r²SCAN", "program": "our DFT code", "energy_above_hull_meV_per_atom": 114, "magnetic_order": "none"}, "notes_on_the_results": {"notes": ["The remaining notes are on the crystal's structure and ground state.", "Another structure of this formula, one from our own calculations in space group P3m1, lies 91 meV per atom below the crystal."]}, "run_times": {"this_property": ["Our DFT code, r²SCAN single point with Bader charges (5 atoms, 1,152 k-points): 21 s on 4 vCPUs (AMD EPYC)."]}}